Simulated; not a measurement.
{"series": "Local modes of S_Si–N_i in silicon, by charge", "what_changes": "the charge", "about": "These values are gathered from the members' own records, and the series may have further members that aren't given here. A pair of members is compared in the methods that have both. The methods disagree on it if two put it in opposite orders, each by more than any stated margin, and it's otherwise too close to tell if one is within that margin. Signs are counted likewise. A percentage is null where the mean size is within the margin. Agreement between methods doesn't show that they're right.", "quantities": [{"quantity": "the harmonic wavenumber of the highest local vibrational mode of the defect's light atoms and their neighbours, in cm⁻¹", "methods_and_checks": ["Plane-wave PAW DFT in VASP, by finite displacements, in cells of 64 to 224 sites. Each method relaxes the defect itself, on one fixed lattice. A mode counts as local only outside the host's phonon bands, so a defect with none may still vibrate faster than one whose mode lies in a gap between them. Another method's value is for the mode that is highest in r²SCAN, though it may not be that method's own highest. It's r²SCAN's value times their ratio, which may be from a smaller cell or fewer k-points. A small v is a vacancy. For modes of heavier atoms, r²SCAN passed a check against 45 measured lines in semiconductors, with none in an oxide. It found no mode for one. Its harmonic values of the rest were 2.0% off on average and 9% at worst, and its changes between defects in one host were 8% off, with the right sign in 269 of the 270 that were over 3%. HSE06 was about 2% off, and PBEsol and RPBE 3 to 4% too low."], "members": [{"member": "0", "note": "In r²SCAN it lies 101% above the host's phonon bands. The light atom with the largest share is N (82%), which is nearest to Si at 1.71 Å and Si at 1.74 Å. A small gap between its levels may soften it. It's sensitive to the cell's size.", "r²SCAN": 1042.0, "PBEsol": 1013.0, "RPBE": 1010.0}, {"member": "+1", "note": "In r²SCAN it lies 101% above the host's phonon bands. The light atom with the largest share is N (82%), which is nearest to Si at 1.71 Å and Si at 1.73 Å.", "r²SCAN": 1046.0, "HSE06": 1059.0, "PBEsol": 1016.0, "RPBE": 1011.0}], "agreement": {"margin": 10.0, "all methods": {"on_each_member's_sign": {"agree": 2, "disagree": 0}, "on_each_pair's_order": {"agree": 0, "disagree": 0, "too_close_to_tell": 1}}, "PBEsol against r²SCAN": {"on_each_member's_sign": {"agree": 2, "disagree": 0}, "on_each_pair's_order": {"agree": 0, "disagree": 0, "too_close_to_tell": 1}, "mean_difference": -29.5, "mean_absolute_difference_as_percent_of_the_mean_size": 2.8, "mean_absolute_difference_in_changes_between_members_as_percent_of_their_mean_size": null}, "RPBE against r²SCAN": {"on_each_member's_sign": {"agree": 2, "disagree": 0}, "on_each_pair's_order": {"agree": 0, "disagree": 0, "too_close_to_tell": 1}, "mean_difference": -33.5, "mean_absolute_difference_as_percent_of_the_mean_size": 3.2, "mean_absolute_difference_in_changes_between_members_as_percent_of_their_mean_size": null}}}]}